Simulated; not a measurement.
{"material": "amorphous Sb₁₀As₉Si₅S₇₆", "family": "chalcogenide glasses", "design": {"Ge": 0, "As": 9, "Sb": 10, "Si": 5, "Ga": 0, "chalcogens": {"S": 100}}, "nominal_atomic_percent": {"Sb": 10, "As": 9, "Si": 5, "S": 76.0}, "method": "One small cell of this glass. Two learned potentials were used, both NEPs fitted to r²SCAN-D3. The second is the first, fitted further with 1,739 structures of Sb with S, Se or Te. The second quenched this cell from the melt, at the density of its own larger glasses. The first's quench, which is also among the runs, only gave the glass's own record its density. r²SCAN-D3 in the DFT code relaxed the atoms without spin, with the volume held, and HSE06 was run on the result. A gap lies between a cell's highest filled and lowest empty levels at Γ. The gap without tail states leaves about four orbitals per hundred atoms out of each band. The formation energy is from the elements' crystals, with no correction. The quench is many orders of magnitude faster than any real melt's, and the glass has no hydrogen or pores, so a deposited film may be denser or lighter. This composition may crystallise or unmix when it is really melted. The potentials' structures are approximate, which can leave the gaps a little too narrow, and the second's haven't been compared with measurements. No glass with Sb and without Ge was compared with measurements.", "check_against_measurements": "None of these values has been checked against measurements.", "atoms_in_the_cell": {"As": 8, "S": 62, "Sb": 8, "Si": 4}, "shows_crystalline_order": false, "formation_energy_ev_per_atom": -0.133, "r2scan_gap_ev": null, "r2scan_gap_without_tail_states_ev": 2.23, "hse06_gap_ev": null, "hse06_gap_without_tail_states_ev": 2.909, "relaxation": {"converged": true, "largest_force_left_ev_per_angstrom": 0.028}, "structure_from_the_learned_potential": {"cubic_cell_side_angstrom": 13.123, "positions_angstrom": {"As": [[3.853, 10.93, 5.702], [0.366, 6.937, 7.307], [1.666, 9.954, 8.156], [9.8, 11.126, 8.321], [2.565, 2.711, 6.666], [8.892, 6.511, 7.853], [6.091, 6.735, 9.921], [2.996, 7.824, 10.647]], "S": [[11.451, 4.377, 2.76], [8.411, 4.418, 10.606], [10.137, 3.952, 9.587], [9.707, 11.096, 4.672], [7.065, 13.02, 0.614], [3.893, 1.304, 7.848], [10.815, 5.713, 8.802], [7.621, 9.942, 12.169], [13.081, 12.898, 12.789], [10.509, 6.832, 5.12], [7.626, 10.323, 8.139], [2.919, 12.974, 5.216], [7.445, 8.501, 3.53], [12.259, 12.784, 6.328], [0.753, 6.177, 5.179], [5.649, 6.434, 7.689], [9.175, 0.913, 6.658], [10.129, 8.068, 6.762], [0.846, 5.024, 8.483], [9.362, 12.402, 10.202], [11.026, 9.592, 11.306], [10.784, 8.776, 2.157], [2.632, 12.676, 3.17], [6.914, 2.532, 2.983], [3.853, 3.431, 4.953], [0.79, 1.81, 10.334], [10.756, 9.346, 9.28], [0.209, 12.975, 10.805], [2.789, 4.615, 8.013], [6.814, 1.447, 9.61], [4.775, 10.572, 0.987], [5.409, 5.613, 2.648], [2.416, 7.932, 7.433], [8.136, 7.642, 9.676], [11.913, 3.239, 6.051], [11.082, 0.337, 13.074], [6.686, 11.96, 7.391], [4.985, 8.72, 10.09], [10.42, 4.061, 1.021], [5.73, 8.248, 4.622], [1.73, 9.681, 10.408], [0.889, 0.565, 2.855], [5.961, 4.413, 7.76], [10.486, 0.966, 3.455], [6.078, 11.617, 5.482], [7.172, 3.914, 6.191], [5.089, 11.888, 10.919], [8.135, 6.48, 0.573], [4.873, 8.59, 0.34], [1.024, 4.049, 12.74], [12.459, 7.579, 2.336], [10.053, 5.913, 0.209], [3.008, 8.006, 12.986], [4.419, 7.218, 3.43], [12.813, 3.034, 11.556], [1.331, 2.518, 2.513], [3.638, 11.042, 7.93], [10.09, 11.756, 0.498], [5.995, 3.316, 12.755], [3.92, 0.332, 11.538], [2.146, 2.646, 0.582], [12.853, 9.506, 5.128]], "Sb": [[7.917, 2.213, 11.637], [10.059, 3.155, 4.478], [5.342, 1.592, 1.291], [11.722, 10.753, 3.304], [5.874, 2.049, 5.169], [4.581, 2.301, 10.036], [7.845, 6.119, 3.015], [11.336, 1.505, 7.695]], "Si": [[9.454, 10.973, 11.725], [12.449, 7.534, 4.455], [10.421, 12.99, 5.26], [6.176, 11.421, 12.717]]}}, "structure_relaxed_by_dft": {"cubic_cell_side_angstrom": 13.123, "positions_angstrom": {"As": [[3.81, 10.638, 5.513], [0.263, 6.891, 7.406], [1.634, 9.947, 8.184], [9.525, 11.252, 8.35], [2.507, 2.67, 6.987], [9.104, 6.49, 7.811], [6.22, 6.725, 9.791], [3.138, 7.892, 10.674]], "S": [[11.665, 4.45, 2.659], [8.588, 4.625, 11.28], [9.657, 4.079, 9.557], [9.925, 11.149, 4.303], [7.186, 13.012, 0.826], [3.849, 1.249, 8.155], [10.834, 5.673, 9.109], [7.934, 10.019, 12.304], [0.353, 12.801, 12.365], [10.257, 7.372, 4.709], [7.382, 10.392, 8.397], [3.002, 12.766, 5.131], [6.034, 7.817, 4.047], [12.189, 13.021, 6.214], [0.519, 6.115, 5.273], [5.63, 6.439, 7.611], [9.037, 0.977, 6.237], [9.928, 8.252, 6.572], [0.773, 5.001, 8.582], [9.523, 12.565, 10.204], [11.22, 9.795, 11.19], [11.743, 9.237, 1.73], [2.753, 12.644, 3.045], [6.794, 2.274, 3.285], [3.79, 3.261, 5.202], [0.809, 1.85, 9.968], [10.914, 9.59, 9.145], [0.224, 12.991, 10.344], [2.742, 4.588, 8.233], [6.849, 1.643, 9.825], [5.132, 10.447, 1.17], [4.659, 5.127, 2.071], [2.277, 7.877, 7.538], [8.293, 7.675, 9.573], [11.66, 3.591, 6.054], [11.661, 0.415, 13.016], [6.589, 11.919, 7.243], [5.173, 8.694, 10.179], [10.538, 4.677, 0.965], [4.333, 6.873, 4.744], [2.008, 9.834, 10.423], [1.117, 0.673, 2.613], [5.894, 4.394, 7.875], [10.709, 1.161, 3.239], [6.103, 11.095, 5.439], [7.234, 3.691, 6.515], [5.357, 11.893, 10.999], [7.741, 6.58, 0.86], [4.976, 8.475, 0.51], [1.172, 4.016, 12.353], [12.86, 7.602, 2.322], [9.764, 6.638, 1.094], [3.107, 8.07, 13.019], [3.367, 6.47, 2.989], [12.838, 2.977, 11.318], [1.764, 2.604, 2.294], [3.707, 10.793, 7.732], [10.404, 11.995, 0.483], [6.207, 3.266, 13.073], [4.033, 0.202, 11.678], [2.378, 2.783, 0.318], [13.105, 9.489, 5.141]], "Sb": [[8.086, 2.266, 11.886], [10.076, 3.337, 4.199], [5.372, 1.468, 1.438], [12.24, 10.976, 3.415], [5.767, 1.867, 5.502], [4.573, 2.293, 10.326], [6.885, 5.724, 3.028], [11.081, 1.712, 7.469]], "Si": [[9.674, 11.134, 11.769], [12.407, 7.609, 4.412], [10.432, 13.097, 4.969], [6.365, 11.406, 12.824]]}}, "notes_on_the_results": {"why_null": "Values of r2scan_gap_ev and hse06_gap_ev that aren't known to be sound are left out."}, "run_times": ["the first learned potential's quench at 0.5 K/ps in LAMMPS, 4 melts to a run, 4 runs (400 atoms): 6,314 to 6,529 s each on 4 vCPUs (AMD EPYC).", "the second learned potential's quench at 0.5 K/ps in LAMMPS, 16 melts to a run: 5,709 s on 16 vCPUs (AMD EPYC).", "the second learned potential's quench of small cells in LAMMPS, 6 cells to a run: 131 s on 8 vCPUs (AMD EPYC).", "r²SCAN-D3 relaxation of the atoms in the DFT code, 6 cells to a run: 441 s on 16 vCPUs (Intel Xeon).", "HSE06 single point, 6 cells to a run: 129 s on 16 vCPUs (Intel Xeon).", "r²SCAN-D3 single point, 6 cells to a run: 76 s on 16 vCPUs (Intel Xeon)."]}